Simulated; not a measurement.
{"formula": "Ta3Ga2C", "space_group": "P4_132", "property": "plasma frequency and Fermi velocity", "method": {"name": "r²SCAN", "program": "The DFT code and BoltzTraP2 26.3.1", "known_error": "In our tests on 28 metals, its plasma frequencies missed the measured ones by 13% in the median and were mostly too high, most of all in the magnets Fe and FeSn, at 1.7 and 2.6 times the measured."}, "notes": ["BoltzTraP2 interpolated the bands from 84 irreducible k-points. The sums over the Fermi surface are at 300 K, without spin–orbit coupling. The plasma frequency is Drude's, unscreened. All electrons are taken to have one mean free path λ, which isn't calculated. Correlations that make electrons heavier are left out."], "values": {"plasma_frequency_eV": 2.04, "rms_fermi_velocity_1e5_m_per_s": 3.23, "resistivity_times_mean_free_path_1e-16_ohm_m2": 40.5}, "structure": {"cell": {"a": 7.029}, "sites": [["Ta", "12d", 0.125, 0.2047, 0.4547], ["Ga", "8c", 0.0691, 0.0691, 0.0691], ["C", "4a", 0.375, 0.375, 0.375]], "relaxed_in": "r²SCAN", "starting_structure": "a guess, made by putting other elements into another crystal's structure, and relaxing or resizing it with learned potentials"}, "ground_state": {"method": "r²SCAN", "program": "dft", "energy_above_hull_meV_per_atom": 50, "magnetic_order": "none"}, "notes_on_the_results": {"notes": ["On their own k-mesh, these sums have 0.22 states per eV and atom at the Fermi level."]}, "run_times": {"this_property": ["r²SCAN single point with band energies, 5 runs (24 atoms, 128 k-points): from 12 s (bands at 19 k-points) to 1.9 min (bands at 320 k-points) on 16 vCPUs (AMD EPYC), summing to 4.7 min.", "BoltzTraP2, band interpolation and Boltzmann transport, 3 runs (24 atoms, 6 bands): from 2 s (19 irreducible k-points) to 3 s (84 irreducible k-points) on 4 vCPUs (AMD EPYC), summing to 7 s.", "Together these used 75 vCPU-minutes."]}}